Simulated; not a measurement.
{"series": "Adsorption of TaCl5 on hydroxylated HfO₂", "what_changes": "its form and face", "about": "These values are gathered from the members' own records, and the series may have further members that aren't given here. A pair of members is compared in the methods that have both. The methods disagree on it if two put it in opposite orders, each by more than any stated margin, and it's otherwise too close to tell if one is within that margin. Signs are counted likewise. A percentage is null where the mean size is within the margin. Agreement between methods doesn't show that they're right.", "quantities": [{"quantity": "adsorption energy, in eV", "methods_and_checks": ["Plane-wave PAW DFT, with one adsorbate in a periodic slab's cell. A learned potential proposed the poses, r²SCAN+rVV10 relaxed the best, and the other functionals took its lowest structure, which they relaxed again on metals and left as it was elsewhere, so another form may be lower in them. Each value is for the lowest structure found in which the adsorbate stays whole, counted from the clean slab and the free adsorbate, and is negative for binding. A member that reacted in every start, or in effect in its lowest structure, is missing. Reactions weren't searched for and no barrier was calculated, so a member with no remark on a lower product may be only metastable too. Members can also differ in their cell, as each one's coverage shows, and unlike surfaces in their slab's thickness and in how fully they're ended."], "members": [{"member": "hydroxylated monoclinic HfO₂(-111), with 2.3 terminal OH and 2.3 bridging OH per nm²", "note": "0.8 per nm²; Ta bonded to the surface's O at 1.87 Å, hydrogen-bonded, with 1 Hf–O and 1 O–H bonds of the slab opened; its class is unchecked against measurements", "r²SCAN+rVV10": -2.99, "rev-vdW-DF2": -2.53, "RPBE-D3": -2.43, "HSE06-D3": -3.3, "ωB97M-V": -3.19}, {"member": "hydroxylated monoclinic HfO₂(001), with 7.6 bridging OH per nm²", "note": "0.9 per nm²; Ta bonded to the surface's O at 1.96 Å, hydrogen-bonded; its class is unchecked against measurements", "r²SCAN+rVV10": -2.29, "rev-vdW-DF2": -1.84, "RPBE-D3": -1.56, "HSE06-D3": -2.58, "ωB97M-V": -2.57}, {"member": "amorphous HfO₂ with 6.7 OH per nm²", "note": "0.8 per nm²; Ta bonded to the surface's O at 1.89 Å, hydrogen-bonded, with 1 Hf–O and 1 O–H bonds of the slab opened; its class is unchecked against measurements", "r²SCAN+rVV10": -2.47, "rev-vdW-DF2": -2.16, "RPBE-D3": -2.05, "HSE06-D3": -2.56, "ωB97M-V": -2.52}], "agreement": {"margin": 0.05, "all methods": {"on_each_member's_sign": {"agree": 3, "disagree": 0}, "on_each_pair's_order": {"agree": 2, "disagree": 0, "too_close_to_tell": 1}}, "rev-vdW-DF2 against r²SCAN+rVV10": {"on_each_member's_sign": {"agree": 3, "disagree": 0}, "on_each_pair's_order": {"agree": 3, "disagree": 0}, "mean_difference": 0.407, "mean_absolute_difference_as_percent_of_the_mean_size": 15.7, "mean_absolute_difference_in_changes_between_members_as_percent_of_their_mean_size": 21.4}, "RPBE-D3 against r²SCAN+rVV10": {"on_each_member's_sign": {"agree": 3, "disagree": 0}, "on_each_pair's_order": {"agree": 3, "disagree": 0}, "mean_difference": 0.57, "mean_absolute_difference_as_percent_of_the_mean_size": 22.1, "mean_absolute_difference_in_changes_between_members_as_percent_of_their_mean_size": 44.3}, "HSE06-D3 against r²SCAN+rVV10": {"on_each_member's_sign": {"agree": 3, "disagree": 0}, "on_each_pair's_order": {"agree": 2, "disagree": 0, "too_close_to_tell": 1}, "mean_difference": -0.23, "mean_absolute_difference_as_percent_of_the_mean_size": 8.9, "mean_absolute_difference_in_changes_between_members_as_percent_of_their_mean_size": 31.4}, "ωB97M-V against r²SCAN+rVV10": {"on_each_member's_sign": {"agree": 3, "disagree": 0}, "on_each_pair's_order": {"agree": 2, "disagree": 0, "too_close_to_tell": 1}, "mean_difference": -0.177, "mean_absolute_difference_as_percent_of_the_mean_size": 6.8, "mean_absolute_difference_in_changes_between_members_as_percent_of_their_mean_size": 32.9}}}]}